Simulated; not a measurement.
{"material": "amorphous Si₉₃Al₇ oxynitride with 6% N", "family": "silicate, aluminate and oxynitride glasses", "design": {"Al": 7, "Mg": 0, "Sr": 0, "La": 0, "Y": 0, "Sc": 0, "Ta": 0, "Ti": 0, "nitrogen": 6}, "nominal_atomic_percent": {"Si": 31.98, "Al": 2.41, "O": 61.67, "N": 3.94}, "method": "One small cell of this glass, which a learned potential quenched from the melt. r²SCAN in the DFT code relaxed the atoms without spin, in a cell whose volume the potential had set, and HSE06 was run on the result. A gap lies between a cell's highest filled and lowest empty levels at Γ, so tail and defect states count. The formation energy is from the elements' crystals and O₂ and N₂ molecules, with no correction. The quench is many orders of magnitude faster than any real melt's, and the glass has no hydrogen or pores, so a deposited film may be denser or lighter. This composition may crystallise, unmix or lose nitrogen when it is really melted.", "check_against_measurements": "None of these values has been checked against measurements.", "atoms_in_the_cell": {"Al": 1, "N": 3, "O": 49, "Si": 26}, "shows_crystalline_order": false, "formation_energy_ev_per_atom": -2.775, "r2scan_gap_ev": 5.181, "hse06_gap_ev": 6.191, "relaxation": {"converged": true, "steps": 6, "energy_change_ev": -0.082, "largest_force_left_ev_per_angstrom": 0.05}, "structure_from_the_learned_potential": {"cubic_cell_side_angstrom": 10.504, "positions_angstrom": {"Al": [[2.31, 7.871, 4.061]], "N": [[4.604, 5.69, 1.991], [9.207, 7.563, 0.259], [5.886, 2.368, 8.55]], "O": [[2.218, 1.673, 6.785], [2.182, 2.458, 4.149], [3.293, 8.084, 8.06], [5.304, 8.389, 6.658], [3.575, 7.067, 10.446], [1.402, 9.963, 7.92], [0.056, 2.525, 5.751], [5.904, 9.933, 3.955], [6.395, 10.336, 8.11], [10.25, 9.817, 5.951], [5.421, 1.064, 6.062], [8.093, 2.748, 10.214], [8.492, 2.969, 2.385], [0.346, 10.113, 0.487], [10.095, 4.794, 6.775], [8.848, 6.485, 8.177], [2.327, 4.018, 1.763], [7.857, 8.778, 6.569], [7.208, 6.123, 1.314], [4.252, 2.811, 2.323], [6.675, 4.599, 8.944], [9.319, 6.453, 2.776], [8.51, 2.907, 7.582], [8.323, 3.575, 5.029], [2.478, 7.444, 2.391], [9.481, 9.028, 8.897], [4.246, 4.404, 7.739], [2.193, 5.785, 8.456], [9.434, 4.802, 0.731], [10.389, 2.267, 0.694], [8.823, 8.775, 4.067], [2.307, 8.762, 5.83], [1.75, 1.39, 9.544], [3.428, 6.38, 6.154], [4.799, 8.427, 1.974], [6.634, 4.58, 3.37], [3.901, 0.538, 8.241], [9.034, 6.6, 5.416], [7.942, 0.489, 5.259], [0.446, 7.463, 7.047], [4.033, 8.162, 4.504], [1.267, 7.914, 9.84], [2.156, 4.173, 6.178], [6.505, 2.04, 3.851], [6.919, 7.973, 8.888], [0.659, 7.546, 4.253], [6.314, 7.189, 3.595], [4.369, 3.976, 10.357], [2.01, 1.305, 1.745]], "Si": [[2.309, 0.786, 8.133], [9.601, 7.333, 4.077], [3.966, 4.193, 1.424], [9.105, 3.214, 0.895], [0.906, 8.999, 6.722], [5.167, 3.892, 8.943], [5.319, 8.483, 3.531], [6.573, 8.848, 7.553], [3.802, 7.172, 1.538], [2.558, 7.211, 9.198], [9.338, 3.446, 6.274], [5.364, 0.999, 7.708], [8.836, 6.234, 1.257], [7.519, 3.279, 3.658], [2.617, 2.577, 2.579], [10.436, 8.726, 10.225], [8.496, 7.703, 9.18], [3.739, 7.963, 6.458], [8.715, 9.599, 5.468], [6.209, 5.9, 2.577], [1.665, 2.711, 5.686], [9.75, 6.361, 6.853], [0.995, 1.125, 0.467], [2.962, 5.168, 7.142], [7.439, 3.119, 8.782], [6.398, 0.748, 4.787]]}}, "structure_relaxed_by_dft": {"cubic_cell_side_angstrom": 10.504, "positions_angstrom": {"Al": [[2.316, 7.883, 4.037]], "N": [[4.599, 5.698, 1.993], [9.211, 7.556, 0.251], [5.874, 2.37, 8.535]], "O": [[2.205, 1.672, 6.787], [2.158, 2.501, 4.156], [3.267, 8.083, 8.049], [5.292, 8.389, 6.674], [3.59, 7.073, 10.445], [1.403, 9.949, 7.905], [0.044, 2.537, 5.769], [5.915, 9.9, 3.99], [6.415, 10.34, 8.094], [10.241, 9.784, 5.959], [5.422, 1.061, 6.054], [8.123, 2.742, 10.168], [8.466, 2.97, 2.339], [0.355, 10.11, 0.494], [10.078, 4.807, 6.769], [8.849, 6.51, 8.173], [2.313, 4.032, 1.765], [7.851, 8.747, 6.564], [7.229, 6.091, 1.33], [4.229, 2.822, 2.346], [6.651, 4.585, 9.005], [9.362, 6.453, 2.772], [8.446, 2.946, 7.529], [8.357, 3.6, 4.971], [2.468, 7.46, 2.37], [9.486, 9.045, 8.909], [4.248, 4.387, 7.751], [2.215, 5.776, 8.494], [9.442, 4.799, 0.72], [10.398, 2.269, 0.689], [8.809, 8.786, 4.047], [2.322, 8.778, 5.807], [1.77, 1.368, 9.55], [3.433, 6.365, 6.172], [4.813, 8.422, 1.993], [6.598, 4.552, 3.368], [3.898, 0.523, 8.217], [9.058, 6.633, 5.41], [7.942, 0.476, 5.289], [0.467, 7.453, 7.053], [4.048, 8.113, 4.503], [1.263, 7.913, 9.854], [2.131, 4.181, 6.214], [6.531, 2.009, 3.842], [6.93, 7.993, 8.897], [0.661, 7.614, 4.266], [6.339, 7.173, 3.597], [4.354, 3.961, 10.381], [2.009, 1.32, 1.756]], "Si": [[2.305, 0.77, 8.128], [9.609, 7.359, 4.066], [3.951, 4.198, 1.442], [9.105, 3.213, 0.864], [0.913, 8.978, 6.709], [5.155, 3.881, 8.973], [5.346, 8.46, 3.54], [6.57, 8.839, 7.556], [3.81, 7.188, 1.536], [2.558, 7.216, 9.208], [9.32, 3.47, 6.255], [5.367, 0.992, 7.705], [8.853, 6.226, 1.259], [7.521, 3.267, 3.625], [2.599, 2.602, 2.585], [10.434, 8.733, 10.231], [8.503, 7.729, 9.177], [3.735, 7.956, 6.451], [8.709, 9.579, 5.465], [6.209, 5.886, 2.578], [1.649, 2.725, 5.701], [9.746, 6.378, 6.848], [1.001, 1.122, 0.473], [2.965, 5.167, 7.174], [7.419, 3.127, 8.77], [6.407, 0.732, 4.799]]}}, "run_times": ["a learned potential's quench at 7 K/ps in LAMMPS, 4 melts to a run, 4 runs (399 to 401 atoms): 2,373 to 4,069 s each on 4 vCPUs (AMD EPYC).", "a learned potential's quench of 6 small cells in LAMMPS (79 atoms): 248 s on 4 vCPUs (AMD EPYC).", "r²SCAN relaxation, 6 runs (79 to 81 atoms): 26 to 61 s each on 16 vCPUs (Intel Xeon).", "r²SCAN single point, 6 runs (79 to 81 atoms): 6 to 21 s each on 16 vCPUs (Intel Xeon).", "HSE06 single point, 6 runs (79 to 81 atoms): 19 to 31 s each on 16 vCPUs (AMD EPYC, Intel Xeon)."]}